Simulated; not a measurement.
{"property": "segregation of a dopant, solute or vacancy to a planar fault", "host": "SiC", "host_structure": "6H", "fault": "single Shockley stacking fault (4,2) on (0 0 0 1)", "guest": "Sc on a site of Si, at a charge of −1", "series": ["Guests on sites of Si at the single Shockley stacking fault (4,2) on (0 0 0 1) in 6H-SiC"], "definition": "A segregation energy is that of the cell with the guest at a site, less that with it at the reference, 13.5 Å from the fault's middle. A negative one means that the fault binds the guest. The fault's numbers are Zhdanov's, counted towards the Si face. The cell has a uniform background of opposite charge, and no free carriers. The record is for this charge alone, which needn't be the stable one. The fault is polar: in r²SCAN an electron's potential energy steps by +0 eV across it, as the height rises towards the cation face. So a negative guest lies 0.000 eV higher anywhere above the fault, until free carriers screen the step. Its energies are shifted to count from the crystal on the other side, with the repeated cell's own field taken out. Every method takes r²SCAN's step, so they agree more than they otherwise would. The perfect crystal has three unlike sites, of which two were tried far from the fault, and the reference is the lower, which is cubic. Far from the fault the hexagonal one lies 0.215 eV higher in r²SCAN, and that much of such a site's energy isn't the fault's doing.", "method": "r²SCAN, with plane waves and PAW, in a fixed periodic cell of 288 sites, in which the faults lie 30 Å apart and the guest 10.7 Å from its images. The learned potential PET-MAD, which knows no charge, relaxed 24 starts, with the guest or its neighbours pushed off each site. r²SCAN relaxed every atom, from each ideal site, shaken and without symmetry. The plane waves faded out smoothly about a cutoff of 390 eV, with Gaussian smearing of 0.01 eV, and energies are taken to zero width. The k-mesh was 2×2×1, shifted off Γ. The DFT code's search for lower electronic states ran on each final structure, and included magnetic ones. HSE06 and PBEsol repeated the main sites as single points on r²SCAN's structures, at 390 and 390 eV. The structures were scaled by 1.000 for PBEsol, which brings the pure host to that functional's own volume. There is no spin–orbit coupling, and no vibration or temperature. Neighbours are listed out to 2.30 Å, or to 1.22 times the nearest one's distance if that is more.", "known_errors": "No segregation energy has been checked against a measurement. Wider or longer cells moved ten guests' energies by 0.003 eV (3%) on average, and at most by 0.019. A search with about three times the starts, and harder shakes, changed one of 32 cases drawn at random by over 0.01 eV: an interstitial H, by 0.08. None of those guests had a lone pair.", "segregation_energy_on_the_site_nearest_the_fault's_middle_eV": {"r2SCAN": 0.164, "HSE06": 0.159, "PBEsol": 0.129}, "agreement": "The methods agree on the sign. They span 0.035, or 23% of their mean size.", "lowest_site_near_the_fault": {"height_ang": 4.09, "segregation_energy_eV": {"r2SCAN": -0.064, "HSE06": -0.066, "PBEsol": -0.064}}, "sites": [{"height_ang": -0.95, "segregation_energy_eV": {"r2SCAN": 0.164, "HSE06": 0.159, "PBEsol": 0.129}, "r2SCAN": {"without_the_guest": {"stacking": "cubic", "neighbours_ang": "4 C at 1.886", "bader_charge_e": 2.89}, "neighbours_ang": "3 C at 2.101, 1 C at 2.111", "move_off_the_site_ang": 0.01, "bader_charge_e": 1.73, "gap_on_a_mesh_that_misses_the_band_edges_eV": 2.24}}, {"height_ang": 1.57, "segregation_energy_eV": {"r2SCAN": 0.167, "HSE06": 0.153, "PBEsol": 0.143}, "r2SCAN": {"without_the_guest": {"stacking": "hexagonal", "neighbours_ang": "3 C at 1.886, 1 C at 1.894", "bader_charge_e": 2.89}, "neighbours_ang": "3 C at 2.102, 1 C at 2.107", "move_off_the_site_ang": 0.0, "bader_charge_e": 1.74, "gap_on_a_mesh_that_misses_the_band_edges_eV": 2.24}}, {"height_ang": -3.47, "segregation_energy_eV": {"r2SCAN": 0.232}, "r2SCAN": {"without_the_guest": {"stacking": "cubic", "neighbours_ang": "4 C at 1.886", "bader_charge_e": 2.89}, "neighbours_ang": "3 C at 2.100, 1 C at 2.111", "move_off_the_site_ang": 0.01, "bader_charge_e": 1.73, "gap_on_a_mesh_that_misses_the_band_edges_eV": 2.19}}, {"height_ang": 4.09, "segregation_energy_eV": {"r2SCAN": -0.064, "HSE06": -0.066, "PBEsol": -0.064}, "r2SCAN": {"without_the_guest": {"stacking": "cubic", "neighbours_ang": "4 C at 1.885", "bader_charge_e": 2.9}, "neighbours_ang": "3 C at 2.106, 1 C at 2.139", "move_off_the_site_ang": 0.07, "bader_charge_e": 1.75, "gap_on_a_mesh_that_misses_the_band_edges_eV": 2.17}}, {"height_ang": -13.54, "role": "the reference", "stands_at_eV": 0.0, "r2SCAN": {"without_the_guest": {"stacking": "cubic", "neighbours_ang": "4 C at 1.885", "bader_charge_e": 2.9}, "neighbours_ang": "3 C at 2.106, 1 C at 2.139", "move_off_the_site_ang": 0.08, "bader_charge_e": 1.75, "gap_on_a_mesh_that_misses_the_band_edges_eV": 1.99}}, {"height_ang": 14.16, "segregation_energy_eV": {"r2SCAN": 0.215}, "r2SCAN": {"without_the_guest": {"stacking": "hexagonal", "neighbours_ang": "3 C at 1.886, 1 C at 1.894", "bader_charge_e": 2.88}, "neighbours_ang": "3 C at 2.102, 1 C at 2.107", "move_off_the_site_ang": 0.0, "bader_charge_e": 1.74, "gap_on_a_mesh_that_misses_the_band_edges_eV": 2.0}}], "clean_fault_r2SCAN": {"energy_mJ_per_m2": 2.3, "expansion_along_the_normal_ang": 0.0, "volume_for_each_site_ang3": 10.33}, "perfect_crystal_r2SCAN": {"space_group": "P6_3mc (186)", "unstrained_cell_to_which_the_indices_refer": {"a_ang": 3.079, "b_ang": 3.079, "c_ang": 15.107, "alpha": 90.0, "beta": 90.0, "gamma": 120.0}, "bulk_modulus_at_fixed_shape_and_sites_GPa": 227, "unstrained_gap_eV": 2.4}, "structures_r2SCAN": {"about": "The atoms are those nearest the guest, in Å from it, with z along the fault's normal.", "cell_ang": [[9.236, -5.332, 0.0], [0.0, 10.664, 0.0], [-1.539, -0.889, 30.214]], "at_a_height_of_-0.95_ang": ["Sc 0.000 0.000 0.000", "C -1.710 -0.987 -0.716", "C 1.710 -0.987 -0.716", "C 0.000 1.975 -0.716", "C 0.000 0.000 2.111", "Si -3.102 -0.020 -0.029", "Si 1.534 2.697 -0.029", "Si 3.102 -0.020 -0.029", "Si -1.568 -2.677 -0.029", "Si 1.569 -2.677 -0.029", "Si -1.534 2.697 -0.029", "Si 1.541 0.889 2.544", "Si 0.000 -1.779 2.544", "Si -1.540 0.889 2.544", "Si -1.567 -0.905 -2.540", "Si 1.567 -0.905 -2.540", "Si 0.000 1.810 -2.540"], "at_the_reference": ["Sc 0.000 0.000 0.000", "C -1.740 1.004 -0.632", "C 0.000 -2.009 -0.632", "C 1.739 1.004 -0.632", "C 0.000 0.000 2.139", "C 0.000 0.000 -3.035", "Si -1.580 0.912 -2.448", "Si 0.000 -1.825 -2.448", "Si 1.580 0.912 -2.448", "Si 1.571 2.683 0.062", "Si 3.109 0.019 0.062", "Si -1.538 -2.702 0.062", "Si 1.538 -2.702 0.063", "Si -3.109 0.019 0.062", "Si -1.571 2.683 0.062", "Si -1.533 -0.885 2.611", "Si 0.000 1.771 2.611", "Si 1.533 -0.885 2.611"]}, "run_times": ["r²SCAN relaxation of the perfect crystal, in the DFT code (12 atoms): 18 s on 8 vCPUs (AMD EPYC).", "r²SCAN relaxation of a fault, with single points of it and of the perfect crystal, in the DFT code, 2 runs (24 to 36 atoms): 71 to 81 s each on 16 vCPUs (AMD EPYC, Intel Xeon 6975P-C).", "a search of a guest's sites and forms on the learned potential PET-MAD (288 atoms): 218 s on 16 vCPUs (AMD EPYC).", "r²SCAN runs of the wide cell without a guest, in the DFT code, 2 runs (288 atoms): 29 to 174 s each on 16 vCPUs (AMD EPYC 9755).", "r²SCAN relaxation and single point of a guest at one site, in the DFT code, 6 runs (288 atoms): 281 to 510 s each on 16 vCPUs (Intel Xeon).", "HSE06 single points on r²SCAN's structures, in the DFT code (288 atoms): 1,980 s on 32 vCPUs (AMD EPYC 9755).", "PBEsol search for the perfect crystal's volume, in the DFT code (12 atoms): 4 s on 8 vCPUs (AMD EPYC).", "PBEsol single points on r²SCAN's structures, in the DFT code, 4 runs (288 atoms): 78 to 144 s each on 16 vCPUs (AMD EPYC, Intel Xeon)."]}